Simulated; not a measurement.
{"formula": "AuSe2", "space_group": "Pma2", "property": "orbital make-up of the electronic states", "method": {"name": "r²SCAN, with Löwdin's projections of the states", "program": "our DFT code", "known_error": "In our tests on 61 crystals, our DFT code and VASP agreed within 0.05 eV on a centre and 1 point on a share nine times in ten, but another choice of orbitals often changes a share by 10 to 60% of itself, and typically moves a centre by 0.1 eV, or by 0.3 for an early metal's d and 0.7 for a metal's p."}, "notes": ["Our DFT code projects the states on free atoms' orbitals, made orthogonal by Löwdin's method, and our own script averages over energy, so counts and shares are approximate.", "A shell's centre is the mean energy of the middle 80% of its filled states, over all its element's atoms, and its marks are the means around their 10% and 90% points. Its count includes its share of the bonds, so a formally empty shell has one too.", "Energies are from the Fermi level, and states are counted down to −12 eV, or −17 for Se 4p. A shell may have gaps between its marks, so its centre is a mean and needn't be a level. Weight in a distant band can pull a mark far out, and the centre too.", "Densities of states are of both spins, and are converged to about 5%, except beside narrow peaks and in dips. Those at the Fermi level are averaged over about 0.1 eV, so beside a steep edge they take in its tail.", "The rest of the states lies in shells that aren't named, such as most elements' outer s, or in no orbital, as between the atoms. Most metals' empty p shells aren't projected on, so their neighbours' counts and shares take in part of that weight.", "These states are calculated without spin–orbit coupling, which would split Au 5d and Se 4p."], "values": {"filled_shells": {"Au 5d": {"electrons_per_atom": 9.4, "centre_eV": -4.45, "lower_mark_eV": -6.3, "upper_mark_eV": -2.7}, "Se 4p": {"electrons_per_atom": 4.3, "centre_eV": -3.79, "lower_mark_eV": -6.9, "upper_mark_eV": -1.1}}, "states_at_the_fermi_level_per_eV_per_atom": 0.042, "mean_states_per_eV_per_atom_in_ranges_from_the_fermi_level": {"−1.5 to 0 eV": 0.4, "−0.3 to 0 eV": 0.037, "0 to 0.3 eV": 0.15, "0 to 1.5 eV": 0.33}, "shares_at_the_fermi_level_percent": {"Se 4p": 69, "Au 5d": 21, "the rest": 10}, "states_at_the_fermi_level_per_eV_per_atom_of_its_element": {"Au 5d": 0.027, "Se 4p": 0.043}}, "structure": {"cell": {"a": 15.699, "b": 8.274, "c": 4.389}, "sites": [["Au", "2a", 0, 0, 0], ["Au", "2c", 0.25, 0.2894, 0.1711], ["Au", "4d", 0.1264, 0.6498, 0.5864], ["Se", "2c", 0.25, 0.5877, 0.2377], ["Se", "2c", 0.25, 0.9909, 0.1667], ["Se", "4d", 0.0059, 0.7012, 0.9535], ["Se", "4d", 0.1186, 0.3492, 0.6431], ["Se", "4d", 0.1292, 0.9493, 0.5111]], "relaxed_in": "r²SCAN", "starting_structure": "a guess, made by putting other elements into another crystal's structure, and relaxing or resizing it with learned potentials"}, "ground_state": {"method": "r²SCAN", "program": "our DFT code", "energy_above_hull_meV_per_atom": 34, "magnetic_order": "none"}, "notes_on_the_results": {"notes": ["Within 1.5 eV of the Fermi level the density of states, per eV and atom and averaged over about 0.1 eV, is highest (0.66) at −1.15 eV. Within 1.5 eV of the Fermi level it is lowest (0.026) at −0.10 eV."]}, "run_times": {"this_property": ["Our DFT code, r²SCAN single point with density of states (24 atoms, 120 k-points, 600-point k-mesh for the density of states): 5.2 min on 16 vCPUs (Intel Xeon)."]}}